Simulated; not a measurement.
{"formula": "CsZnO", "space_group": "Immm", "property": "effective masses", "method": {"name": "r²SCAN+rVV10 without spin–orbit coupling or phonons, as the bare bands' conductivity masses, averaged over each edge's carriers at 300 K", "program": "The DFT code and BoltzTraP2 26.3.1", "known_error": "In our tests against HSE06 with spin–orbit coupling, r²SCAN's mean masses were 8% off for the electrons of 12 semiconductors and 13% off for the holes of nine, which were mostly too light."}, "notes": ["A carrier's mass is the harmonic mean over directions.", "The distance to the next band is the least at one k-point, among the states within 0.1 eV of the edge.", "Values are capped at 50 mₑ. A heavier mass is only rough, and the interpolation's noise can make it far too light.", "Coordinates of k are in the reciprocal axes of the conventional cell.", "The remaining notes are on the crystal's structure and ground state.", "The gap of an oxide of Zn, Cd, In or tetravalent Sn in r²SCAN+rVV10 is often half the real one."], "structure": {"cell": {"a": 4.98, "b": 5.81, "c": 11.146}, "sites": [["Cs", "4i", 0, 0, 0.2992], ["Zn", "4e", 0.236, 0, 0], ["O", "4j", 0.5, 0, 0.128]], "relaxed_in": "r²SCAN+rVV10", "starting_structure": "a guess, made by putting other elements into another crystal's structure, and relaxing or resizing it with learned potentials"}, "values": {"electron_mass_mₑ": 1.4, "electron_masses_by_direction_mₑ": {"along b": 0.62, "along a": 2.4, "along c": 21}, "electron_density_of_states_mass_mₑ": 3.1, "effective_density_of_conduction_states_at_300_K_per_cm3": 1.4e+20, "conduction_bottom_at": "zone-boundary point k = (0.5, 0.5, 0)", "distance_to_the_next_conduction_band_eV": 2.03, "hole_mass_mₑ": 1.1, "hole_masses_by_direction_mₑ": {"along a": 0.4, "along b": 2.8, "along c": "over 50"}, "hole_density_of_states_mass_mₑ": 3.6, "effective_density_of_valence_states_at_300_K_per_cm3": 1.7e+20, "valence_top_at": "zone-boundary point k = (0.5, 0.5, 0.5)", "distance_to_the_next_valence_band_eV": 0.93}, "ground_state": {"method": "r²SCAN+rVV10", "program": "dft", "energy_above_hull_meV_per_atom": 33, "magnetic_order": "none"}, "notes_on_the_results": {"notes": ["The valence band comes within 0.02 eV of its top at the zone-boundary point k = (0.5, 0.5, 0) too.", "Holes, whose edge lies at the zone-boundary point k = (0.5, 0.5, 0.5): 0.40 mₑ along a, 2.79 along b and 170 along c, with a harmonic mean of 1.06. Their band comes within 0.02 eV of that edge at the zone-boundary point k = (0.5, 0.5, 0), where the gap counts as direct. Their density-of-states mass, with all bands and valleys, is 3.61 mₑ. At the edge's own wavevector, the next band lies 1.03 eV lower. Among the states within 0.1 eV of the edge, that vertical distance falls to about 0.93 eV."]}, "run_times": {"this_property": ["r²SCAN+rVV10 single point with band energies (6 atoms, 72 k-points, bands at 65 k-points): 5 s on 4 vCPUs (AMD EPYC).", "r²SCAN+rVV10 single point with band energies, 5 runs (6 atoms, 72 k-points): from 6 s (bands at 260 k-points) to 7 s (bands at 320 k-points) on 16 vCPUs (AMD EPYC), summing to 34 s.", "BoltzTraP2, band interpolation and Boltzmann transport (6 atoms, 2 bands, 807 irreducible k-points): 28 s on 4 vCPUs (AMD EPYC).", "Together these used 11 vCPU-minutes."]}}